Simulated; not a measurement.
{"material": "P6₃/mmc La(0001) on Fm-3m PbSe(111)", "family": "metals on semiconductors and insulators", "design": {"substrate": "PbSe", "film": "La", "fit": 1}, "method": "One abrupt interface between two stoichiometric slabs in vacuum, at 0 K, with the film strained to the substrate. Indices are on the axes of each space group's standard setting. Each crystal was relaxed beforehand in r²SCAN+rVV10 in VASP. The learned potential PET-MAD ranked its faces and endings, and with D3 chose the arrangement, and but for magnetic metals and some other magnets set the film's thinning and inner displacements and each slab's far face, which DFT holds as they are. r²SCAN+rVV10 in our DFT code (PAW, 480 eV, dipole correction) relaxed up to 6 Å on each side of the interface, and the same atoms of each slab alone, for up to three pairs of endings. The values are those of the pair with the highest work of separation less the cost of its two cuts, which is the potential's less what the bare slabs gain in DFT. Band edges are those of the unstrained bulk crystals in HSE06, plus any spin–orbit shift, lined up by the atoms' potentials in each slab's middle, and followed to the interface along any field there. The spin–orbit shifts of PbSe are HSE06's own, on that build. They're how far the whole zone's edges move, against the mean potential, when the coupling is turned on.", "check_against_measurements": {"summary": "The barriers were compared with published measurements on 249 pairs, whatever face was measured and with a pair's two barriers related by its measured gap, and were 0.45 eV off for electrons and 0.53 for holes (root mean square), with the largest misses on wide gaps. Their differences between two substrates under one metal beat predicting none, though for electrons only narrowly without the gaps of over 5 eV, but those between two metals on one substrate didn't: they were 0.44 eV off against 0.38, though 70% of those measured at 0.2 eV or more had the right sign. The works were compared with those of 62 pairs, mostly from liquid drops on ceramics or glass and then raised by 28% (the median by which the solid metals' calculated surface energies exceed their liquids' measured surface tensions), and were 0.76 J/m² too high on average, most of all on nitrides, SiC and diamond, and their differences were worse than predicting none (1.04 against 0.54 J/m²). The dipole is unchecked. Where two metals' barriers were calculated to differ by 0.65 eV or more, the measured difference was typically a third of that, so a ranking of metals is the calculation's, and may not hold in real contacts. The 25 electron barriers that were calculated at 0.6 eV or less, with 1.5 eV or more for holes, were 0.5 eV too low on average. About a fifth of the library was added after this comparison: most of its magnets, ordered alloys and semimetals, every crystal of over 24 atoms, and those with Pr, Nd or a noble gas. Eleven electron barriers with those metals, seven of them Cr's, were then 0.77 eV off, or 0.43 without Cr on BN, which was 2.2 eV too low. Three more were stopped unfinished.", "properties": {"electron barrier": {"bar": "missed, with an error in a change of substrate of 0.63 eV, against a bar of 0.40 and 1.31 for predicting no change", "least_change_taken_as_resolved": "0.65 eV"}, "hole barrier": {"bar": "missed, with an error in a change of substrate of 0.80 eV, against a bar of 0.40 and 1.71 for predicting no change", "least_change_taken_as_resolved": "0.8 eV"}}, "failed": {"a barrier's change between two metals on one substrate": "an error of 0.44 eV, against a bar of 0.40 and 0.38 for predicting no change", "work of separation": "an error in a change of 1.04 J/m², against a bar of 0.45 and 0.54 for predicting no change"}}, "known_limit": "Against measurements of liquid metals on crystals with a gap, this method's works of separation did worse than predicting no change. They are those of ideal, clean faces, and can be many times the measured ones, above all on diamond, SiC and nitrides. Our DFT code often warns that a k-mesh, which is shifted off Γ, lacks the crystal's symmetry. For 107 bulk crystals with that warning, the HSE06 gaps were within 0.1 eV of VASP's. Its effect on the slabs is untested.", "warnings": ["Nothing tests how far the two crystals would react in time, or whether this interface could be grown. Other faces, endings or oxygen contents can give very different values."], "caution": "Some of these results are doubtful; see the notes after them.", "substrate": {"formula": "PbSe", "space_group": "Fm-3m", "lattice_lengths_A": [6.145, 6.145, 6.145], "face": "(111)", "cells_in_the_ending": 2, "outer_planes_before_relaxing": "Pb, Se₂ at 1.8 Å", "on_the_relaxed_bare_face": "each element's outermost atom lies at a depth of 0.0 Å for Pb and 1.3 Å for Se", "hse06_gap_eV": 0.15, "r2scan_rvv10_gap_without_spin_orbit_coupling_eV": 0.57, "spin_orbit_coupling_included": true, "bare_ionisation_energy_eV": 4.08, "bare_electron_affinity_eV": 3.92}, "film": {"formula": "La", "space_group": "P6_3/mmc", "lattice_lengths_A": [3.75, 3.75, 11.956], "face": "(0001)", "cells_in_the_ending": 1, "outer_planes_before_relaxing": "La, La at 3.0 Å", "note": "The lattice lengths are the unstrained crystal's, and the bare levels the strained film's.", "bare_work_function_eV": 3.33}, "fit": "8 cells of La(0001) on 6 of PbSe(111), with [11-20] along [11-2], in 98.1 Å² and 116 atoms; the film is strained by +0.3% and +0.3% in the plane and −0.3% along its normal", "values": {"electron_barrier_eV": null, "hole_barrier_eV": null, "work_of_separation_J_per_m2": 2.12, "shortest_distance_across_A": 2.85, "interface_dipole_eV": null}, "standard_errors": {"electron_barrier_eV": null, "hole_barrier_eV": null, "interface_dipole_eV": null}, "definitions": {"electron_barrier_eV": "The substrate's conduction edge less the Fermi level.", "hole_barrier_eV": "The Fermi level less the substrate's valence edge.", "work_of_separation_J_per_m2": "The energy to part the interface into two relaxed slabs, with the film still strained.", "shortest_distance_across_A": "The shortest distance between an atom of the substrate and one of the film.", "interface_dipole_eV": "How far joining raises the film's levels against the substrate's, from where a common vacuum level puts them.", "standard_errors": "Rough allowances for tied endings, a field in a slab, charge in r²SCAN's bands or a semimetal's gap on the k-mesh. They aren't statistical, and leave out the method's own error."}, "search": ["the learned potential PET-MAD, with D3's dispersion, relaxed 32 placings, and has a work of separation of 2.07 J/m² for this one", "PbSe(111) is made neutral by a partly filled outer plane, and ends, before relaxing and in 2 cells of its face, in Pb, Se₂ at 1.8 Å", "La ends, before relaxing and in one cell of its face, in La, La at 3.0 Å"], "other_endings": [], "bonding": "shortest distance across 2.85 Å (La–Se, the film's atom first); contacts within 1.17 times their covalent radii and 0.7 Å of both atoms' shortest: La–Se 19.4 per nm² at 2.85–3.33 Å, La–Pb 7.1 per nm² at 3.32–3.57 Å", "structure": {"cell_A": [[-6.518, -3.763, 0.0], [6.518, -11.289, 0.0], [0.0, 0.0, 48.0]], "symbols": "Pb Se Se Pb Pb Se Se Pb Pb Se Se Pb Pb Se Se Pb Pb Se Se Pb Pb Se Se Pb Pb Se Se Pb Pb Se Se Pb Pb Se Se Pb Pb Se Se Pb Pb Se Se Pb Pb Se Se Pb Pb Se Se Pb Pb Se Se Pb Pb Se Se Pb Pb Se Se Pb Pb Se Se Pb Pb Se Se Pb Pb Se Se Pb Pb Se Se Pb Pb Se Se Pb La La La La La La La La La La La La La La La La La La La La La La La La La La La La La La La La", "substrate_atoms": 84, "positions_from_the_learned_potential_A": [[2.07, -8.84, 6.62], [0.06, -9.99, 8.12], [2.08, -6.32, 8.0], [4.33, -7.54, 9.93], [-0.06, -7.55, 9.8], [2.23, -8.75, 11.69], [-2.22, -8.81, 11.62], [-0.0, -10.03, 13.43], [2.17, -6.27, 13.43], [4.35, -7.53, 15.21], [-0.0, -7.53, 15.21], [2.17, -8.78, 16.98], [-2.17, -8.78, 16.98], [-0.0, -10.03, 18.75], [2.17, -6.27, 18.75], [4.35, -7.53, 20.53], [-0.0, -7.53, 20.53], [2.17, -8.78, 22.3], [-2.17, -8.78, 22.3], [-0.0, -10.03, 24.08], [2.17, -6.27, 24.08], [-2.18, -11.17, 25.92], [-0.02, -7.59, 25.97], [2.21, -8.79, 27.54], [-2.06, -8.55, 27.79], [0.02, -10.03, 29.28], [2.29, -7.14, 30.04], [-0.74, -6.66, 30.45], [-0.1, -5.08, 6.62], [-2.11, -6.23, 8.12], [-0.09, -2.56, 8.0], [2.16, -3.78, 9.93], [-2.23, -3.79, 9.8], [0.05, -4.98, 11.69], [-4.4, -5.05, 11.62], [-2.17, -6.27, 13.43], [-0.0, -2.51, 13.43], [2.17, -3.76, 15.21], [-2.17, -3.76, 15.21], [-0.0, -5.02, 16.98], [-4.35, -5.02, 16.98], [-2.17, -6.27, 18.75], [-0.0, -2.51, 18.75], [2.17, -3.76, 20.53], [-2.17, -3.76, 20.53], [-0.0, -5.02, 22.3], [-4.35, -5.02, 22.3], [-2.17, -6.27, 24.08], [-0.0, -2.51, 24.08], [-4.35, -7.51, 25.81], [-2.14, -3.8, 25.87], [-0.12, -4.48, 27.82], [-4.95, -5.38, 27.81], [-2.62, -8.44, 31.51], [0.33, -3.59, 31.11], [-2.45, -3.78, 30.3], [-2.28, -1.32, 6.62], [2.24, -13.75, 8.12], [4.26, -10.09, 8.0], [-0.01, -0.01, 9.93], [2.11, -11.32, 9.8], [4.4, -12.51, 11.69], [-0.05, -12.57, 11.62], [2.17, -13.8, 13.43], [4.35, -10.03, 13.43], [-0.0, -0.0, 15.21], [2.17, -11.29, 15.21], [-2.17, -1.25, 16.98], [-0.0, -12.54, 16.98], [2.17, -13.8, 18.75], [4.35, -10.03, 18.75], [-0.0, -0.0, 20.53], [2.17, -11.29, 20.53], [-2.17, -1.25, 22.3], [-0.0, -12.54, 22.3], [-4.35, -2.51, 24.08], [4.35, -10.03, 24.08], [-6.42, -3.77, 25.83], [2.1, -11.29, 25.8], [-1.87, -1.59, 27.71], [0.05, -12.52, 27.47], [-5.42, -3.81, 30.57], [4.25, -10.05, 29.84], [2.19, -12.48, 29.81], [1.13, -11.71, 41.38], [2.22, -13.59, 38.62], [-0.59, -13.57, 35.28], [1.87, -13.49, 33.0], [1.13, -7.95, 41.38], [2.22, -9.83, 38.62], [0.07, -10.28, 35.42], [1.86, -9.63, 31.7], [4.39, -9.83, 41.38], [5.48, -11.71, 38.62], [3.17, -11.84, 35.34], [-1.39, -0.83, 31.74], [-2.13, -9.83, 41.38], [-1.04, -11.71, 38.62], [3.05, -7.96, 35.22], [-1.6, -11.3, 31.32], [-2.13, -6.06, 41.38], [-1.04, -7.95, 38.62], [-3.62, -7.89, 35.8], [-1.08, -7.88, 33.88], [-2.13, -2.3, 41.38], [-1.04, -4.18, 38.62], [-3.49, -4.22, 35.75], [-1.29, -4.02, 33.58], [1.13, -4.18, 41.38], [2.22, -6.06, 38.62], [0.0, -6.12, 36.14], [1.62, -5.91, 32.77], [-5.39, -4.18, 41.38], [-4.3, -6.06, 38.62], [-0.01, -1.93, 35.59], [-4.04, -5.92, 32.28]], "relaxed_positions_A": [[2.07, -8.84, 6.62], [0.06, -9.99, 8.12], [2.08, -6.32, 8.0], [4.33, -7.54, 9.93], [-0.06, -7.55, 9.8], [2.23, -8.75, 11.69], [-2.22, -8.81, 11.62], [0.0, -10.03, 13.43], [2.17, -6.27, 13.43], [4.35, -7.53, 15.21], [0.0, -7.53, 15.21], [2.17, -8.78, 16.98], [-2.17, -8.78, 16.98], [0.0, -10.03, 18.75], [2.17, -6.27, 18.75], [4.35, -7.53, 20.53], [0.0, -7.53, 20.53], [2.17, -8.78, 22.3], [-2.17, -8.78, 22.3], [0.0, -10.03, 24.08], [2.17, -6.27, 24.08], [-2.18, -11.15, 25.93], [-0.03, -7.55, 25.96], [2.19, -8.81, 27.55], [-2.12, -8.66, 27.67], [-0.04, -9.97, 29.26], [2.33, -7.06, 29.89], [-0.66, -6.83, 30.42], [-0.1, -5.08, 6.62], [-2.11, -6.23, 8.12], [-0.09, -2.56, 8.0], [2.16, -3.78, 9.93], [-2.23, -3.79, 9.8], [0.05, -4.98, 11.69], [-4.4, -5.05, 11.62], [-2.17, -6.27, 13.43], [0.0, -2.51, 13.43], [2.17, -3.76, 15.21], [-2.17, -3.76, 15.21], [0.0, -5.02, 16.98], [-4.35, -5.02, 16.98], [-2.17, -6.27, 18.75], [0.0, -2.51, 18.75], [2.17, -3.76, 20.53], [-2.17, -3.76, 20.53], [0.0, -5.02, 22.3], [-4.35, -5.02, 22.3], [-2.17, -6.27, 24.08], [0.0, -2.51, 24.08], [-4.35, -7.51, 25.78], [-2.21, -3.81, 25.83], [-0.17, -4.51, 27.73], [-4.95, -5.38, 27.74], [-2.66, -8.44, 31.56], [0.39, -3.57, 30.97], [-2.43, -3.87, 30.16], [-2.28, -1.32, 6.62], [2.24, -13.75, 8.12], [4.26, -10.09, 8.0], [-0.01, -0.01, 9.93], [2.11, -11.32, 9.8], [4.4, -12.51, 11.69], [-0.05, -12.57, 11.62], [2.17, -13.8, 13.43], [4.35, -10.03, 13.43], [0.0, 0.0, 15.21], [2.17, -11.29, 15.21], [-2.17, -1.25, 16.98], [0.0, -12.54, 16.98], [2.17, -13.8, 18.75], [4.35, -10.03, 18.75], [0.0, 0.0, 20.53], [2.17, -11.29, 20.53], [-2.17, -1.25, 22.3], [0.0, -12.54, 22.3], [-4.35, -2.51, 24.08], [4.35, -10.03, 24.08], [-6.44, -3.77, 25.85], [2.11, -11.33, 25.79], [-1.9, -1.59, 27.64], [0.09, -12.51, 27.54], [-5.42, -3.82, 30.57], [4.27, -10.07, 29.84], [2.24, -12.49, 29.88], [0.85, -11.99, 41.47], [1.94, -13.87, 38.72], [-0.19, -14.0, 35.43], [1.72, -13.45, 33.02], [0.85, -8.22, 41.47], [1.94, -10.11, 38.72], [0.06, -10.37, 35.46], [1.86, -9.58, 31.67], [4.11, -10.11, 41.47], [5.2, -11.99, 38.72], [3.14, -11.96, 35.45], [-1.37, -0.87, 31.79], [-2.41, -10.11, 41.47], [-1.32, -11.99, 38.72], [3.22, -8.22, 35.33], [-1.6, -11.3, 31.35], [-2.41, -6.34, 41.47], [-1.32, -8.22, 38.72], [-3.45, -8.19, 35.96], [-1.05, -7.96, 33.87], [-2.41, -2.58, 41.47], [-1.32, -4.46, 38.72], [-3.19, -4.41, 35.78], [-1.26, -3.86, 33.39], [0.85, -4.46, 41.47], [1.94, -6.34, 38.72], [0.04, -6.21, 36.04], [1.58, -5.96, 32.74], [-5.67, -4.46, 41.47], [-4.58, -6.34, 38.72], [0.16, -2.35, 35.74], [-4.06, -5.92, 32.34]], "largest_force_eV_per_A": 0.181}, "notes_on_the_results": {"warnings": ["PbSe's bare levels, and so the dipole, are those of its partly filled plane, and may be far from a real surface's. So may the line-up, where the crystals hardly bond.", "Spin–orbit coupling may close or invert PbSe's gap, so its edges may be out by a few tenths of an eV.", "The Fermi level has reached r²SCAN's own conduction band, whose carriers hold it back, so the barriers are less sure. The edges are read just behind the relaxed atoms.", "The joined cell has rearranged, moving an atom of Se in PbSe by 3.1 Å and an atom of La in La by 1.5 Å, and another search could end elsewhere.", "The crystals have begun to react or mix, and the values include that. These atoms have lost at least half of their shortest bonds to their own crystal, and are bonded to the other: 1 Se of PbSe (from Pb to La).", "In the joined cell, through much of the slab of La, some distances between neighbours have changed by about 0.5 Å beyond any strain, so it may no longer have the structure that is named.", "Relaxation hadn't settled in the joined cell (0.18 eV/Å).", "The comparison with measurements had no search of the whole zone, and took every spin–orbit shift from r²SCAN, so it doesn't test how the edges of PbSe are found here."], "why_null": "Values of electron_barrier_eV, hole_barrier_eV and interface_dipole_eV that aren't known to be sound are left out."}, "run_times": ["structure search with the learned potential PET-MAD and D3 (116 atoms): 259 s on 16 vCPUs (AMD EPYC).", "r²SCAN+rVV10 potentials and edges of a bulk crystal in our DFT code (2 atoms): 4 s on 16 vCPUs (AMD EPYC).", "HSE06 band edges of a bulk crystal in our DFT code (2 atoms): 6 s on 16 vCPUs (AMD EPYC).", "r²SCAN+rVV10 relaxation of a slab in our DFT code, 4 runs (32 to 116 atoms): 378 to 4,632 s each on 16 vCPUs (AMD EPYC).", "r²SCAN+rVV10 single point of a slab in our DFT code (116 atoms): 724 s on 60 vCPUs (AMD EPYC).", "r²SCAN+rVV10 relaxation of a slab in our DFT code (84 atoms): 131 s on 16 vCPUs (AMD EPYC).", "r²SCAN+rVV10 single point of a slab in our DFT code (84 atoms): 540 s on 16 vCPUs (Intel Xeon).", "r²SCAN+rVV10 single point of a slab in our DFT code (32 atoms): 148 s on 16 vCPUs (AMD EPYC).", "HSE06 band edges of PbSe, at listed points and over the zone, in our DFT code (2 atoms): 9 s on 16 vCPUs (Intel Xeon).", "HSE06 band edges of PbSe over the zone, without and with spin–orbit coupling, each started from r²SCAN, in our DFT code (2 atoms): 41 s on 16 vCPUs (Intel Xeon)."]}